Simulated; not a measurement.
{"formula": "HfMnAu4", "space_group": "C2/m", "property": "orbital make-up of the electronic states", "method": {"name": "r²SCAN, with Löwdin's projections of the states", "program": "our DFT code", "known_error": "In our tests on 61 crystals, our DFT code and VASP agreed within 0.05 eV on a centre and 1 point on a share nine times in ten, but another choice of orbitals often changes a share by 10 to 60% of itself, and typically moves a centre by 0.1 eV, or by 0.3 for an early metal's d and 0.7 for a metal's p."}, "notes": ["Our DFT code projects the states on free atoms' orbitals, made orthogonal by Löwdin's method, and our own script averages over energy, so counts and shares are approximate.", "A shell's centre is the mean energy of the middle 80% of its filled states, over all its element's atoms, and its marks are the means around their 10% and 90% points. Its count includes its share of the bonds, so a formally empty shell has one too.", "Energies are from the Fermi level, and states are counted down to −12 eV, or −17 for Hf 5d. A shell may have gaps between its marks, so its centre is a mean and needn't be a level. Weight in a distant band can pull a mark far out, and the centre too.", "Densities of states are of both spins, and are converged to about 5%, except beside narrow peaks and in dips. Those at the Fermi level are averaged over about 0.1 eV, so beside a steep edge they take in its tail.", "These states are calculated without spin–orbit coupling, which would split Au 5d and Hf 5d.", "The remaining notes are on the crystal's structure and ground state.", "r²SCAN can give a metal moments that are too large, or that the real one lacks, and can choose the wrong order."], "caution": "Some of these results are doubtful; see the notes after them.", "structure": {"cell": {"a": 9.353, "b": 3.511, "c": 6.949, "beta": 111.42}, "sites": [["Hf", "2a", 0, 0, 0], ["Mn", "2c", 0, 0, 0.5], ["Au", "4i", 0.3358, 0, 0.1707], ["Au", "4i", 0.338, 0, 0.6656]], "relaxed_in": "r²SCAN", "starting_structure": "a guess, made by putting other elements into another crystal's structure, and relaxing or resizing it with learned potentials"}, "values": {"filled_shells": {"Hf 5d": {"electrons_per_atom": 3.2, "centre_eV": -3.28, "lower_mark_eV": -6.8, "upper_mark_eV": -0.4}, "Mn 3d": {"electrons_per_atom": 5.5, "centre_eV": -3.37, "lower_mark_eV": -5.5, "upper_mark_eV": -1.8}, "Au 5d": {"electrons_per_atom": 9.6, "centre_eV": -5.07, "lower_mark_eV": -6.6, "upper_mark_eV": -3.3}}, "states_at_the_fermi_level_per_eV_per_atom": 0.32, "mean_states_per_eV_per_atom_in_ranges_from_the_fermi_level": {"−1.5 to 0 eV": 0.37, "−0.3 to 0 eV": 0.37, "0 to 0.3 eV": 0.27, "0 to 1.5 eV": 0.38}, "shares_at_the_fermi_level_percent": {"Hf 5d": 39, "Au 5d": 11, "Mn 3d": 9, "the rest": 41}, "states_at_the_fermi_level_per_eV_per_atom_of_its_element": {"Hf 5d": 0.73, "Mn 3d": 0.17, "Au 5d": 0.051}}, "ground_state": {"method": "r²SCAN", "program": "our DFT code", "energy_above_hull_meV_per_atom": 0, "magnetic_order": "ferromagnetic"}, "notes_on_the_results": {"notes": ["Within 1.5 eV of the Fermi level the density of states, per eV and atom and averaged over about 0.1 eV, is highest (0.86) at the upper end of that range. Within 1.5 eV of the Fermi level it is lowest (0.21) at +0.45 eV.", "The rest of the states lies in shells that aren't named, such as most elements' outer s, or in no orbital, as between the atoms. At the Fermi level it is so large that the named shells are a poor description. Most metals' empty p shells aren't projected on, so their neighbours' counts and shares take in part of that weight."]}, "run_times": {"this_property": ["Our DFT code, r²SCAN single point with density of states (6 atoms, 726 k-points, 4,000-point k-mesh for the density of states, spin-polarised): 95 s on 16 vCPUs (AMD EPYC)."]}}